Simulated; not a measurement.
{"formula": "Zr4RuBi2", "space_group": "I4/mcm", "property": "orbital make-up of the electronic states", "method": {"name": "r²SCAN, with Löwdin's projections of the states", "program": "our DFT code", "known_error": "In our tests on 61 crystals, our DFT code and VASP agreed within 0.05 eV on a centre and 1 point on a share nine times in ten, but another choice of orbitals often changes a share by 10 to 60% of itself, and typically moves a centre by 0.1 eV, or by 0.3 for an early metal's d and 0.7 for a metal's p."}, "notes": ["Our DFT code projects the states on free atoms' orbitals, made orthogonal by Löwdin's method, and our own script averages over energy, so counts and shares are approximate.", "A shell's centre is the mean energy of the middle 80% of its filled states, over all its element's atoms, and its marks are the means around their 10% and 90% points. Its count includes its share of the bonds, so a formally empty shell has one too.", "Energies are from the Fermi level, and states are counted down to −12 eV, or −17 for Zr 4d, Bi 6s and Bi 6p. A shell may have gaps between its marks, so its centre is a mean and needn't be a level. Weight in a distant band can pull a mark far out, and the centre too.", "Densities of states are of both spins, and are converged to about 5%, except beside narrow peaks and in dips. Those at the Fermi level are averaged over about 0.1 eV, so beside a steep edge they take in its tail.", "The rest of the states lies in shells that aren't named, such as most elements' outer s, or in no orbital, as between the atoms. Most metals' empty p shells aren't projected on, so their neighbours' counts and shares take in part of that weight.", "These states are calculated without spin–orbit coupling, which would split Bi 6p."], "caution": "The crystal's structure or ground state is in some doubt; see the notes after the results.", "structure": {"cell": {"a": 11.136, "c": 5.462}, "sites": [["Zr", "16k", 0.0831, 0.2002, 0], ["Ru", "4a", 0, 0, 0.25], ["Bi", "8h", 0.1412, 0.6412, 0]], "relaxed_in": "r²SCAN", "starting_structure": "a guess, made by putting other elements into a structure that a learned potential had relaxed, and scaling its cell"}, "values": {"filled_shells": {"Zr 4d": {"electrons_per_atom": 3.0, "centre_eV": -1.95, "lower_mark_eV": -4.3, "upper_mark_eV": -0.3}, "Ru 4d": {"electrons_per_atom": 7.2, "centre_eV": -2.84, "lower_mark_eV": -4.1, "upper_mark_eV": -1.1}, "Bi 6s": {"electrons_per_atom": 1.7, "centre_eV": -11.21, "lower_mark_eV": -11.6, "upper_mark_eV": -8.8}, "Bi 6p": {"electrons_per_atom": 3.7, "centre_eV": -2.82, "lower_mark_eV": -4.5, "upper_mark_eV": -1.1}}, "states_at_the_fermi_level_per_eV_per_atom": 0.78, "mean_states_per_eV_per_atom_in_ranges_from_the_fermi_level": {"−1.5 to 0 eV": 0.83, "−0.3 to 0 eV": 0.59, "0 to 0.3 eV": 0.71, "0 to 1.5 eV": 0.9}, "shares_at_the_fermi_level_percent": {"Zr 4d": 77, "Ru 4d": 14, "Bi 6p": 3, "the rest": 5}, "states_at_the_fermi_level_per_eV_per_atom_of_its_element": {"Zr 4d": 1.06, "Ru 4d": 0.77, "Bi 6s": 0.006, "Bi 6p": 0.089}}, "ground_state": {"method": "r²SCAN", "program": "our DFT code", "energy_above_hull_meV_per_atom": 49, "magnetic_order": "ferromagnetic", "kind_of_order_is_decided_in_this_method": false}, "notes_on_the_results": {"notes": ["Within 1.5 eV of the Fermi level the density of states, per eV and atom and averaged over about 0.1 eV, is highest (1.15) at +1.00 eV. Within 1.5 eV of the Fermi level it is lowest (0.55) at −0.15 eV.", "The remaining notes are on the crystal's structure and ground state.", "The magnetic order is undecided, since the lowest states are too close to rank with confidence. DFT often gives a metal weak moments that the real one lacks, so this one's may not be real."]}, "run_times": {"this_property": ["Our DFT code, r²SCAN single point with density of states (14 atoms, 7×7×7 k-mesh, 14×14×14 k-mesh for the density of states, spin-polarised): 3.5 min on 16 vCPUs (Intel Xeon)."]}}